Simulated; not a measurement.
{"material": "Fd-3m YIr₂(111) on Pnma BaCO₃(100)", "family": "metals on semiconductors and insulators", "design": {"substrate": "BaCO3", "film": "YIr2", "fit": 1}, "method": "One abrupt interface between two stoichiometric slabs in vacuum, at 0 K, with the film strained to the substrate. Indices are on the axes of each space group's standard setting. Each crystal was relaxed beforehand in r²SCAN+rVV10 in VASP. The learned potential PET-MAD ranked its faces and endings, and with D3 chose the arrangement, and but for magnetic metals and some other magnets set the film's thinning and inner displacements and each slab's far face, which DFT holds as they are. r²SCAN+rVV10 in our DFT code (PAW, 480 eV, dipole correction) relaxed up to 6 Å on each side of the interface, and the same atoms of each slab alone, for up to three pairs of endings. The values are those of the pair with the highest work of separation less the cost of its two cuts, which is the potential's. That pair's bare film is then compared, by its shape, with a table, made once beforehand, of the substrates that this library's calculations relaxed for the same cut of its face. Here the most like of them lies clearly above the lowest in a cell that tiles this one, of those with no more paired anions. So the film is also started from that lowest slab, strained to fit, and relaxed and run in the same way as the search's. It ends 0.12 J/m² lower, so the work of separation, the film's bare levels and the dipole are that film's. Band edges are those of the unstrained bulk crystals in HSE06, plus any spin–orbit shift, lined up by the atoms' potentials in each slab's middle, and followed to the interface along any field there. The spin–orbit shifts of BaCO₃ are from r²SCAN in VASP.", "check_against_measurements": {"summary": "The barriers were compared with published measurements on 249 pairs, whatever face was measured and with a pair's two barriers related by its measured gap, and were 0.45 eV off for electrons and 0.53 for holes (root mean square), with the largest misses on wide gaps. Their differences between two substrates under one metal beat predicting none, though for electrons only narrowly without the gaps of over 5 eV, but those between two metals on one substrate didn't: they were 0.44 eV off against 0.38, though 70% of those measured at 0.2 eV or more had the right sign. The works were compared with those of 62 pairs, mostly from liquid drops on ceramics or glass and then raised by 28% (the median by which the solid metals' calculated surface energies exceed their liquids' measured surface tensions), and were 0.76 J/m² too high on average, most of all on nitrides, SiC and diamond, and their differences were worse than predicting none (1.04 against 0.54 J/m²). The dipole is unchecked. Where two metals' barriers were calculated to differ by 0.65 eV or more, the measured difference was typically a third of that, so a ranking of metals is the calculation's, and may not hold in real contacts. The 25 electron barriers that were calculated at 0.6 eV or less, with 1.5 eV or more for holes, were 0.5 eV too low on average. About a fifth of the library was added after this comparison: most of its magnets, ordered alloys and semimetals, every crystal of over 24 atoms, and those with Pr, Nd or a noble gas. Eleven electron barriers with those metals, seven of them Cr's, were then 0.77 eV off, or 0.43 without Cr on BN, which was 2.2 eV too low. Three more were stopped unfinished.", "properties": {"electron barrier": {"bar": "missed, with an error in a change of substrate of 0.63 eV, against a bar of 0.40 and 1.31 for predicting no change", "least_change_taken_as_resolved": "0.65 eV"}, "hole barrier": {"bar": "missed, with an error in a change of substrate of 0.80 eV, against a bar of 0.40 and 1.71 for predicting no change", "least_change_taken_as_resolved": "0.8 eV"}}, "failed": {"a barrier's change between two metals on one substrate": "an error of 0.44 eV, against a bar of 0.40 and 0.38 for predicting no change", "work of separation": "an error in a change of 1.04 J/m², against a bar of 0.45 and 0.54 for predicting no change"}}, "known_limit": "Against measurements of liquid metals on crystals with a gap, this method's works of separation did worse than predicting no change. They are those of ideal, clean faces, and can be many times the measured ones, above all on diamond, SiC and nitrides.", "warnings": ["Nothing tests how far the two crystals would react in time, or whether this interface could be grown. Other faces, endings or oxygen contents can give very different values."], "caution": "Some of these results are doubtful; see the notes after them.", "substrate": {"formula": "BaCO3", "space_group": "Pnma", "lattice_lengths_A": [6.271, 5.323, 8.919], "face": "(100)", "cells_in_the_ending": 1, "outer_planes_before_relaxing": "CO₃, Ba₂ at 1.0 Å, CO₃ at 2.1 Å", "on_the_relaxed_bare_face": "each element's outermost atom lies at a depth of 0.0 Å for C, 0.0 Å for O and 0.9 Å for Ba", "hse06_gap_eV": 6.26, "r2scan_rvv10_gap_without_spin_orbit_coupling_eV": 4.91, "spin_orbit_coupling_included": true, "bare_ionisation_energy_eV": 6.85, "bare_electron_affinity_eV": 0.58}, "film": {"formula": "YIr2", "space_group": "Fd-3m", "lattice_lengths_A": [7.514, 7.514, 7.514], "face": "(111)", "cells_in_the_ending": 1, "outer_planes_before_relaxing": "Ir, Y at 0.5 Å, Ir₃ at 2.2 Å", "on_the_relaxed_bare_face": "each element's outermost atom lies at a depth of 0.0 Å for Ir and 0.2 Å for Y", "note": "The lattice lengths are the unstrained crystal's, and the bare levels the strained film's.", "bare_work_function_eV": 4.08}, "fit": "2 cells of YIr₂(111) on 1 of BaCO₃(100), with [10-1] along [010], in 47.5 Å² and 96 atoms; the film is strained by +0.2% and −3.1% in the plane and +1.5% along its normal", "values": {"electron_barrier_eV": 2.45, "hole_barrier_eV": 3.81, "work_of_separation_J_per_m2": 1.12, "shortest_distance_across_A": 2.02, "interface_dipole_eV": 1.05}, "standard_errors": {}, "definitions": {"electron_barrier_eV": "The substrate's conduction edge less the Fermi level.", "hole_barrier_eV": "The Fermi level less the substrate's valence edge.", "work_of_separation_J_per_m2": "The energy to part the interface into two relaxed slabs, with the film still strained.", "shortest_distance_across_A": "The shortest distance between an atom of the substrate and one of the film.", "interface_dipole_eV": "How far joining raises the film's levels against the substrate's, from where a common vacuum level puts them."}, "search": ["the learned potential PET-MAD, with D3's dispersion, relaxed 48 placings of 3 pairs of endings, and has a work of separation of 1.25 J/m² for this one, against its own bare slabs", "BaCO₃ ends, before relaxing and in one cell of its face, in CO₃, Ba₂ at 1.0 Å, CO₃ at 2.1 Å", "YIr₂ ends, before relaxing and in one cell of its face, in Ir, Y at 0.5 Å, Ir₃ at 2.2 Å"], "other_endings": ["with YIr₂ ending in Y, Ir₃ at 1.6 Å, the search's own cells rank 0.08 J/m² behind in the same DFT, and that pair was taken no further", "with YIr₂ ending in Y, Ir at 0.5 Å, Y at 1.1 Å, Ir₃ at 2.7 Å, the search's own cells rank 0.23 J/m² behind in the same DFT, and that pair was taken no further"], "bonding": "shortest distance across 2.02 Å (Ir–C, the film's atom first); contacts within 1.17 times their covalent radii and 0.7 Å of both atoms' shortest: Ir–C 2.1 per nm² at 2.02 Å, Ir–O 2.1 per nm² at 2.11 Å, Y–O 4.2 per nm² at 2.32–2.36 Å, Ir–Ba 4.2 per nm² at 3.83–3.96 Å", "structure": {"cell_A": [[5.323, 0.0, 0.0], [0.0, 8.919, 0.0], [0.0, 0.0, 44.8]], "symbols": "O O C O Ba Ba O C O O O O C O Ba Ba O C O O C O O O Ba Ba O C O O O O C O Ba Ba O C O O O O C O Ba Ba O C O O C O O O Ba Ba O C O O Y Ir Ir Ir Y Ir Y Ir Ir Ir Y Ir Y Ir Ir Ir Y Ir Y Ir Ir Ir Y Ir Y Ir Ir Ir Y Ir Y Ir Ir Ir Y Ir", "substrate_atoms": 60, "positions_from_the_learned_potential_A": [[0.22, 1.58, 6.59], [2.45, 1.58, 6.62], [1.33, 2.24, 6.57], [1.34, 3.52, 6.59], [1.33, 8.27, 7.54], [3.99, 3.58, 7.44], [3.99, 8.02, 8.43], [3.99, 6.72, 8.44], [5.11, 6.09, 8.42], [2.87, 6.09, 8.41], [0.22, 2.82, 9.63], [2.45, 2.82, 9.63], [1.33, 2.18, 9.63], [1.33, 0.89, 9.67], [1.33, 5.2, 10.55], [3.99, 0.74, 10.65], [3.99, 5.34, 11.6], [3.99, 6.64, 11.65], [5.11, 7.28, 11.65], [2.87, 7.28, 11.65], [1.33, 2.28, 12.71], [0.21, 1.63, 12.71], [2.45, 1.63, 12.71], [1.33, 3.58, 12.76], [1.33, 8.17, 13.72], [3.99, 3.71, 13.78], [3.99, 8.04, 14.74], [3.99, 6.74, 14.79], [5.11, 6.09, 14.79], [2.87, 6.09, 14.79], [0.21, 2.82, 15.85], [2.45, 2.82, 15.85], [1.33, 2.18, 15.85], [1.33, 0.88, 15.9], [1.33, 5.21, 16.86], [3.99, 0.75, 16.91], [3.99, 5.34, 17.88], [3.99, 6.64, 17.92], [5.11, 7.28, 17.93], [2.87, 7.28, 17.93], [0.21, 1.63, 18.98], [2.45, 1.63, 18.98], [1.33, 2.28, 18.98], [1.33, 3.57, 19.06], [1.33, 8.18, 19.95], [3.99, 3.71, 20.0], [3.99, 8.03, 21.02], [3.99, 6.74, 21.06], [5.11, 6.1, 21.09], [2.88, 6.09, 21.01], [1.29, 2.15, 22.2], [0.18, 2.8, 22.18], [2.42, 2.78, 22.17], [1.28, 0.86, 22.29], [1.37, 5.18, 23.05], [3.93, 0.73, 23.12], [4.19, 5.23, 24.22], [4.17, 6.57, 24.38], [5.31, 7.26, 24.25], [3.03, 7.2, 23.94], [0.7, 5.66, 38.23], [4.71, 3.42, 36.79], [2.0, 3.41, 36.79], [3.35, 5.68, 36.79], [0.69, 5.65, 35.06], [3.35, 4.16, 34.64], [0.69, 2.65, 34.03], [2.02, 4.87, 32.42], [4.68, 4.88, 32.42], [3.35, 2.65, 32.41], [0.7, 2.65, 30.72], [0.66, 5.58, 30.23], [3.36, 4.1, 29.59], [4.63, 6.29, 28.04], [1.97, 6.33, 28.09], [0.74, 4.12, 27.92], [3.6, 4.12, 26.18], [0.84, 2.51, 25.88], [3.36, 1.2, 38.23], [2.05, 7.88, 36.79], [4.66, 7.87, 36.79], [0.69, 1.22, 36.79], [3.35, 1.19, 35.06], [0.69, 8.62, 34.64], [3.35, 7.11, 34.03], [4.68, 0.42, 32.42], [2.02, 0.42, 32.42], [0.69, 7.11, 32.41], [3.35, 7.1, 30.76], [3.37, 1.18, 30.24], [0.7, 8.58, 29.63], [2.06, 1.87, 28.01], [4.72, 1.86, 28.0], [3.39, 8.6, 28.08], [0.51, 8.43, 26.23], [3.09, 7.2, 26.02]], "relaxed_positions_A": [[0.22, 1.58, 6.59], [2.45, 1.58, 6.62], [1.33, 2.24, 6.57], [1.34, 3.52, 6.59], [1.33, 8.27, 7.54], [3.99, 3.58, 7.44], [3.99, 8.02, 8.43], [3.99, 6.72, 8.44], [5.11, 6.09, 8.42], [2.87, 6.09, 8.41], [0.22, 2.82, 9.63], [2.45, 2.82, 9.63], [1.33, 2.18, 9.63], [1.33, 0.89, 9.67], [1.33, 5.2, 10.55], [3.99, 0.74, 10.65], [3.99, 5.34, 11.6], [3.99, 6.64, 11.65], [5.11, 7.28, 11.65], [2.87, 7.28, 11.65], [1.33, 2.28, 12.71], [0.21, 1.63, 12.71], [2.45, 1.63, 12.71], [1.33, 3.58, 12.76], [1.33, 8.17, 13.72], [3.99, 3.71, 13.78], [3.99, 8.04, 14.74], [3.99, 6.74, 14.79], [5.11, 6.09, 14.79], [2.87, 6.09, 14.79], [0.21, 2.82, 15.85], [2.45, 2.82, 15.85], [1.33, 2.18, 15.85], [1.33, 0.88, 15.9], [1.33, 5.21, 16.86], [3.99, 0.75, 16.91], [3.99, 5.34, 17.88], [3.99, 6.64, 17.92], [5.11, 7.28, 17.93], [2.87, 7.28, 17.93], [0.21, 1.63, 18.98], [2.45, 1.63, 18.98], [1.33, 2.28, 18.98], [1.33, 3.57, 19.03], [1.32, 8.17, 20.01], [3.99, 3.71, 20.04], [3.99, 8.03, 21.02], [3.99, 6.74, 21.07], [5.11, 6.1, 21.1], [2.88, 6.09, 21.02], [1.3, 2.14, 22.14], [0.19, 2.79, 22.11], [2.43, 2.77, 22.1], [1.29, 0.85, 22.25], [1.37, 5.17, 23.13], [3.93, 0.75, 23.18], [4.2, 5.22, 24.2], [4.16, 6.57, 24.37], [5.32, 7.27, 24.24], [3.05, 7.19, 23.87], [0.69, 5.64, 38.22], [4.71, 3.4, 36.78], [2.0, 3.39, 36.79], [3.35, 5.66, 36.79], [0.69, 5.63, 35.05], [3.35, 4.14, 34.63], [0.69, 2.63, 34.03], [2.02, 4.86, 32.41], [4.68, 4.86, 32.42], [3.35, 2.63, 32.41], [0.7, 2.65, 30.74], [0.67, 5.58, 30.23], [3.36, 4.1, 29.6], [4.62, 6.31, 28.09], [1.98, 6.35, 28.1], [0.73, 4.14, 27.89], [3.63, 4.14, 26.17], [0.87, 2.55, 25.88], [3.36, 1.18, 38.22], [2.05, 7.86, 36.78], [4.66, 7.85, 36.79], [0.69, 1.2, 36.79], [3.35, 1.17, 35.05], [0.69, 8.6, 34.63], [3.35, 7.09, 34.03], [4.68, 0.4, 32.41], [2.02, 0.4, 32.42], [0.69, 7.09, 32.41], [3.34, 7.1, 30.76], [3.36, 1.17, 30.24], [0.7, 8.58, 29.63], [2.05, 1.89, 28.04], [4.74, 1.87, 28.08], [3.37, 8.61, 28.04], [0.51, 8.41, 26.24], [3.11, 7.2, 25.98]], "largest_force_eV_per_A": 0.015}, "notes_on_the_results": {"warnings": ["Alone, the slab of YIr₂ has rearranged, moving an atom of Ir by 2.7 Å. Its bare levels are that slab's, and the work is measured against it.", "The joined cell is the search's own, and wasn't started again from the lower bare film, so it may not be the lowest. A lower one would have a higher work, and could have another line-up and dipole.", "The comparison with measurements had each search's own bare slabs and joined cell, so it doesn't test a work that is found this way."]}, "run_times": ["structure search with the learned potential PET-MAD and D3 (96 atoms): 485 s on 16 vCPUs (AMD EPYC).", "r²SCAN+rVV10 potentials and edges of a bulk crystal in our DFT code (20 atoms): 6 s on 16 vCPUs (AMD EPYC).", "HSE06 band edges of a bulk crystal in our DFT code (20 atoms): 8 s on 16 vCPUs (AMD EPYC).", "r²SCAN+rVV10 relaxation of a slab in our DFT code, 4 runs (36 to 96 atoms): 36 to 313 s each on 16 vCPUs (AMD EPYC).", "r²SCAN+rVV10 single point of a slab in our DFT code, 4 runs (36 to 96 atoms): 32 to 176 s each on 16 vCPUs (AMD EPYC, Intel Xeon).", "r²SCAN+rVV10 relaxation of a slab in our DFT code, 3 runs (36 to 96 atoms): 115 to 871 s each on 16 vCPUs (AMD EPYC, Intel Xeon).", "r²SCAN+rVV10 single point of a slab in our DFT code, 3 runs (36 to 96 atoms): 81 to 473 s each on 16 vCPUs (AMD EPYC).", "r²SCAN+rVV10 relaxation of the film that starts from the table's slab in our DFT code (36 atoms): 173 s on 16 vCPUs (Intel Xeon).", "r²SCAN+rVV10 single point of the film that starts from the table's slab in our DFT code (36 atoms): 238 s on 16 vCPUs (Intel Xeon).", "HSE06 band edges of BaCO₃, at listed points and over the zone, in our DFT code (20 atoms): 14 s on 16 vCPUs (AMD EPYC)."]}